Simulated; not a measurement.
{"series": "The slip by 1/3[2 -1 -1 0] on (0 1 -1 0) in MAX-phase crystals", "what_changes": "the crystal", "about": "These values are gathered from the members' own records, and the series may have further members that aren't given here. A pair of members is compared in the methods that have both. The methods disagree on it if two put it in opposite orders, each by more than any stated margin, and it's otherwise too close to tell if one is within that margin. Signs are counted likewise. A percentage is null where the mean size is within the margin. Agreement between methods doesn't show that they're right.", "quantities": [{"quantity": "the highest energy on the straight path, in mJ/m²", "methods_and_checks": ["r²SCAN relaxed a member in the DFT code, with plane waves and PAW, and any other functional is a single point on that structure, scaled to its own volume but for HSE06 and TASK. The energy of slip hasn't been checked against measurements."], "members": [{"member": "Ti2AlC", "note": "r²SCAN gave atoms moments of up to 0.29 μB, though the host isn't a magnet. It tends to overstate metals' magnetism.", "r2SCAN": 2823.0, "PBEsol": 2792.0, "RPBE": 2582.0, "LDA": 2832.0}, {"member": "Ti2AlN", "r2SCAN": 3090.0, "PBEsol": 3100.0, "RPBE": 2753.0, "LDA": 3205.0}, {"member": "V2AlC", "r2SCAN": 3098.0, "PBEsol": 3100.0, "RPBE": 2834.0, "LDA": 3167.0}], "agreement": {"margin": 5.0, "all methods": {"on_each_member's_sign": {"agree": 3, "disagree": 0}, "on_each_pair's_order": {"agree": 2, "disagree": 1}}, "PBEsol against r2SCAN": {"on_each_member's_sign": {"agree": 3, "disagree": 0}, "on_each_pair's_order": {"agree": 2, "disagree": 0, "too_close_to_tell": 1}, "mean_difference": -6.33, "mean_absolute_difference_as_percent_of_the_mean_size": 0.5, "mean_absolute_difference_in_changes_between_members_as_percent_of_their_mean_size": 14.9}, "RPBE against r2SCAN": {"on_each_member's_sign": {"agree": 3, "disagree": 0}, "on_each_pair's_order": {"agree": 3, "disagree": 0}, "mean_difference": -281.0, "mean_absolute_difference_as_percent_of_the_mean_size": 9.3, "mean_absolute_difference_in_changes_between_members_as_percent_of_their_mean_size": 34.9}, "LDA against r2SCAN": {"on_each_member's_sign": {"agree": 3, "disagree": 0}, "on_each_pair's_order": {"agree": 2, "disagree": 1}, "mean_difference": 64.3, "mean_absolute_difference_as_percent_of_the_mean_size": 2.1, "mean_absolute_difference_in_changes_between_members_as_percent_of_their_mean_size": 38.5}}}]}